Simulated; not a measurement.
{"formula": "Rb2B2S7", "space_group": "C2/c", "property": "band gap", "method": {"name": "HSE06, without phonons or spin–orbit coupling, but for the values that name the coupling", "program": "dft", "known_error": "In our tests on 150 semiconductors to which it gave 1 to 4 eV, HSE06 missed the measured gap by 0.3 eV on average, and was up to about 1 eV too narrow in ionic ones."}, "notes": ["HSE06's band edges were sought on its k-mesh, at points where the ground state's bands lie at or near their edges, and where its own levels pointed to a narrower gap. So a place that symmetry doesn't fix is usually taken from those bands, and is only rough.", "Coordinates of k are in the reciprocal axes of the conventional cell."], "values": {"band_gap_eV": 3.82, "gap_type": "indirect", "valence_top_at": "Γ", "conduction_bottom_at": "near k = (1, 0.19, 0)", "least_direct_gap_eV": 3.9, "least_direct_gap_at": "near k = (1, 0.19, 0)", "band_gap_with_spin_orbit_eV": 3.82}, "structure": {"cell": {"a": 15.015, "b": 7, "c": 11.935, "beta": 123.21}, "sites": [["Rb", "8f", 0.1034, 0.2379, 0.0208], ["B", "8f", 0.1161, 0.2722, 0.3516], ["S", "4e", 0, 0.4475, 0.25], ["S", "8f", 0.0767, 0.0236, 0.2692], ["S", "8f", 0.137, 0.2858, 0.5247], ["S", "8f", 0.2291, 0.3778, 0.3434]], "relaxed_in": "r²SCAN+rVV10", "starting_structure": "a guess, made by putting other elements into another crystal's structure, and relaxing or resizing it with learned potentials"}, "ground_state": {"method": "r²SCAN+rVV10", "program": "dft", "energy_above_hull_meV_per_atom": 0, "band_gap_eV": 2.95, "magnetic_order": "none"}, "notes_on_the_results": {"notes": ["Spin–orbit coupling doesn't change the gap in r²SCAN on this structure, and so is taken not to change HSE06's."]}, "run_times": {"this_property": ["HSE06 single point with band energies (22 atoms, 24 k-points, bands at 6 k-points): 43 s on 32 vCPUs (Intel Xeon).", "r²SCAN single point (22 atoms, 24 k-points): 7 s on 4 vCPUs (AMD EPYC).", "r²SCAN single point (22 atoms, 72 k-points): 5 s on 16 vCPUs (AMD EPYC).", "r²SCAN single point with band energies, 3 runs (22 atoms, 24 k-points): from 7 s (bands at 27 k-points) to 15 s (bands at 44 k-points) on 16 vCPUs, summing to 30 s.", "r²SCAN+SOC single point with band energies (22 atoms, 24 k-points, with a search for the band edges over many further k-points): 34 s on 16 vCPUs (Intel Xeon).", "Together these used 42 vCPU-minutes.", "Of these, the runs added for a study of the band edges with spin–orbit coupling (methods run: r²SCAN, r²SCAN+SOC) used 19 vCPU-minutes.", "A calculation may also rest on runs that weren't added for it."]}}